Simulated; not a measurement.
{"series": "Thermal ALD on CoAl(110) with Al(CH3)2Cl and then H2", "what_changes": "the metal's precursor", "about": "These values are gathered from the members' own records, and the series may have further members that aren't given here. A pair of members is compared in the methods that have both. The methods disagree on it if two put it in opposite orders, each by more than any stated margin, and it's otherwise too close to tell if one is within that margin. Signs are counted likewise. A percentage is null where the mean size is within the margin. Agreement between methods doesn't show that they're right.", "quantities": [{"quantity": "the lowest temperature at which the film grows, limited or not, in K", "methods_and_checks": ["Our own mean-field simulations of thermal ALD on one face of the film, every 25 °C from 50 to 650 °C, with rate constants from plane-wave DFT: rev-vdW-DF2's structures and vibrations, and each functional's single points. The model has only the film's own surface and buries free carbon only where a quantity says so, so it can miss the decomposition that ends a real window. It assumes that by-products never return, so that an uphill cycle can run, that a dose of Si or B limits itself, and that just one layer of a compound film can react in a cycle, and mixes freely. It also assumes that H and a co-reactant's own species don't crowd the precursor's, though in DFT's layers they do. Many windows rest on that, so a note gives rev-vdW-DF2's value with shared crowding where it differs. Each cycle has its own list of steps, whose choice can change a carbon-bearing precursor's growth hundreds of times, and decide whether there is any. A full layer can jam, since a step's products need their whole size in it, which can give a false lack of growth. Growth can be very sensitive to those sizes: making one residue 7% smaller cut one cycle's a hundredfold, and giving fragments that differ only in H their own sizes, in place of one, moved some onsets by over 200 K, in several functionals alike. Growth counts as the film's where it's near its composition, the precursor doesn't go on depositing with its residues, and no one foreign solid stays favoured, with over one atom a nm² of its foreign elements on the face, through all the doses (in unlimited growth, the precursor's) of the last cycle, or of most of the last ones where they swing. One usually is after some dose, so a real film may be impure. Growth doesn't count as self-limited where a longer dose of the precursor, or of a co-reactant with Al or Zn, was found to raise the deposit steeply, to several layers. All four functionals put every checked deposition from a halide, a carbonyl or RuO4 too far uphill, by about half of its enthalpy's mean size, so a lack of growth, or etching, may be false even where they agree. This model missed our pass mark against published processes (70% of each outcome right, and temperatures within 50 K, better than guessing their median and 75% in order). So did an earlier version, whose cases guided its changes. It ran at its own doses, on flat faces, and is fitted to no case, but wasn't built blind to any. Growth counted, self-limited or not, at any temperature that the paper tried, unless one foreign solid stayed favoured. The figures are rev-vdW-DF2's. Its new cases are too few for a pass. Of 6 processes that grew the metal, it grew it in 3, but all of those are just old cases with one more dose. In 6 that grew an oxide or a nitride, it grew no metal, but nothing else either. For 7 precursors, its temperatures of decomposition were a mean 219 K from the published ones (42% of the absolute temperature; +162 K with its sign), or 120 K (23%; +40 K) if their carbon can become graphite, against 85 K for guessing their median. Many of the published ones are only upper bounds, and one is disputed. On the old cases, which are no test of the changes, it grew the metal in 19 of the 24 that did (RPBE in 4, and rev-vdW-DF2 in 2 if every adsorbate crowds every other), and wrongly in 3 of the 11 that didn't. It was off by 78 K (16%; +58 K) in 18 lowest reported temperatures of growth, against 47 K for guessing, and by 267 K (50%; +255 K) in 8 of decomposition, or 126 K (24%; +37 K) with graphite, against 86 K. Temperatures outside 50 to 650 °C count as those ends, and without graphite 9 of the 15 precursors didn't decompose below 650 °C. Most of the processes that grew the metal burn the ligands of Ru, Rh or Ir, and none confirms the model's growth from a chloride, or of a silicide or an aluminide. The model also missed our pass mark on published processes for Co, Cu, Ni, Pt, W and four nitrides, with no silicide or aluminide among them. They were listed beforehand, but the model was then changed after runs on closely related cycles, and a few weren't calculated. In rev-vdW-DF2 it grew the metal in 13 of 15 that did (7 if every adsorbate crowds every other, and 4 in RPBE), though two of those were only a Cu precursor's own decomposition. The count stayed at 13 until more of nitrogen's steps were added, which made it 14, but that came after these results had been seen, so the gain is no test. It grew the metal in just 2 of 12 more that had been set aside as poorer tests. It grew a conducting nitride in 2 of 10 that did, and only from 450 °C. Of 28 that gave an oxide, another nitride or nothing, it wrongly grew the conductor in 11 (4 with that crowding), and nothing in 14. With O₂ or O₃ as the only co-reactant, all 12 processes of Co, Cu, Ni and W really gave oxides, but it gave the metal in 7. It was off by a mean 122 K (23% of the absolute temperature; +89 K with its sign) in 11 lowest reported temperatures of growth, most of all on the nitrides, against 79 K for guessing their median. In 11 temperatures of decomposition, many only bounds and none on Cu or Ni, it was off by 264 K (51%; +264 K), or 135 K (26%; +84 K) with graphite, against 66 K. Those figures count as 650 °C the 2 that didn't grow below that, and the 7 that didn't decompose (1 with graphite)."], "members": [{"member": "Co(CH2CHCH2)(CO)3", "note": "None up to 923 K in rev-vdW-DF2, optB88-vdW and RPBE. The cycles already deposit from 373 K in rev-vdW-DF2 (solid Al2O3) and 373 K in optB88-vdW (solid Al2O3), and only the favouring of that solid keeps this from counting. How much of it would form wasn't calculated. Any metal from the precursor by itself grows at this compound face's rates, though it would soon cover the face, so such growth may be false. The precursor's carbon has no sink in the model's main runs, so any that stays shuts the face, and limits the growth by assumption. A lack of deposition by the precursor alone, or a window's upper end, is therefore no sign that it's stable. In the other limit, if its carbon can also become graphite with no barrier, which may be too easy, the precursor alone first goes on depositing at 150 °C in rev-vdW-DF2. At 125 °C in rev-vdW-DF2 the cycles don't settle, but swing, and their mean is given. Such swings need the model's uniform layer, and may not be real.", "r²SCAN+rVV10": 423.0}, {"member": "Co(CO)3(NO)", "note": "The cycles already deposit from 473 K in rev-vdW-DF2 (solid AlN), 523 K in r²SCAN+rVV10 (solid AlN), 548 K in optB88-vdW (solid AlN) and 473 K in RPBE (solid AlN), and only the favouring of that solid keeps this from counting. How much of it would form wasn't calculated. Any metal from the precursor by itself grows at this compound face's rates, though it would soon cover the face, so such growth may be false. The precursor's carbon has no sink in the model's main runs, so any that stays shuts the face, and limits the growth by assumption. A lack of deposition by the precursor alone, or a window's upper end, is therefore no sign that it's stable. In the other limit, if its carbon can also become graphite with no barrier, which may be too easy, the precursor alone still stops up to 650 °C in rev-vdW-DF2. Other residues, or fragments that don't reach bare C, can still shut the face, so that is no sign of stability either. At 275 °C in optB88-vdW the cycles don't settle, but swing, and their mean is given. Such swings need the model's uniform layer, and may not be real. Near or below the simulated amounts of N*, DFT's layers rebuild the face or react, so their saturation is unsure, and a real face may go on reacting.", "rev-vdW-DF2": 698.0, "r²SCAN+rVV10": 748.0, "optB88-vdW": 698.0, "RPBE": 623.0}, {"member": "Co(EtCp)2", "note": "None up to 923 K in RPBE. The cycles already deposit from 673 K in r²SCAN+rVV10 (solid Al4C3) and 748 K in optB88-vdW (solid C), and only the favouring of that solid keeps this from counting. How much of it would form wasn't calculated. The precursor's carbon has no sink in the model's main runs, so any that stays shuts the face, and limits the growth by assumption. A lack of deposition by the precursor alone, or a window's upper end, is therefore no sign that it's stable. In the other limit, if its carbon can also become graphite with no barrier, which may be too easy, the precursor alone first goes on depositing at 550 °C in rev-vdW-DF2.", "rev-vdW-DF2": 823.0, "r²SCAN+rVV10": 748.0, "optB88-vdW": 798.0}, {"member": "Co(Me-amd)2", "note": "None up to 923 K in RPBE. With shared crowding, 473 K. The cycles already deposit from 398 K in rev-vdW-DF2 (solid AlN), 448 K in r²SCAN+rVV10 (solid AlN) and 373 K in optB88-vdW (solid AlN), and only the favouring of that solid keeps this from counting. How much of it would form wasn't calculated. At 375 °C rev-vdW-DF2 favours solid C after Co(Me-amd)2, by 1.06 eV an atom; and C after Al(CH3)2Cl, by 1.17 eV an atom. The model keeps such atoms on top, for another dose to remove, so a real film may be less pure, or that solid. The precursor's carbon has no sink in the model's main runs, so any that stays shuts the face, and limits the growth by assumption. A lack of deposition by the precursor alone, or a window's upper end, is therefore no sign that it's stable. In the other limit, if its carbon can also become graphite with no barrier, which may be too easy, the precursor alone first goes on depositing at 150 °C in rev-vdW-DF2. Each functional takes free Co(Me-amd)2 at its own lowest spin, with 1 unpaired electron in rev-vdW-DF2, but 3 in r²SCAN+rVV10. On the face they all began from rev-vdW-DF2's spin, so one that favours another may bind it too weakly, by up to several tenths of an eV. At 75 to 125 °C in optB88-vdW the cycles don't settle, but swing, and their mean is given. Such swings need the model's uniform layer, and may not be real.", "rev-vdW-DF2": 598.0, "r²SCAN+rVV10": 573.0, "optB88-vdW": 573.0}, {"member": "Co(acac)2", "note": "None up to 923 K in RPBE. With shared crowding, 623 K. The cycles already deposit from 573 K in rev-vdW-DF2 (solid Al2O3), 698 K in r²SCAN+rVV10 (solid Al2O3) and 598 K in optB88-vdW (solid Al2O3), and only the favouring of that solid keeps this from counting. How much of it would form wasn't calculated. At 400 °C rev-vdW-DF2 favours solid Al2O3 after Co(acac)2, by 1.12 eV an atom; and C after Al(CH3)2Cl, by 1.86 eV an atom. The model keeps such atoms on top, for another dose to remove, so a real film may be less pure, or that solid. The precursor's carbon has no sink in the model's main runs, so any that stays shuts the face, and limits the growth by assumption. A lack of deposition by the precursor alone, or a window's upper end, is therefore no sign that it's stable. In the other limit, if its carbon can also become graphite with no barrier, which may be too easy, the precursor alone first goes on depositing at 600 °C in rev-vdW-DF2. Each functional takes free Co(acac)2 at its own lowest spin, with 1 unpaired electron in rev-vdW-DF2, but 3 in r²SCAN+rVV10. On the face they all began from rev-vdW-DF2's spin, so one that favours another may bind it too weakly, by up to several tenths of an eV. At 325 °C in optB88-vdW the cycles don't settle, but swing, and their mean is given. Such swings need the model's uniform layer, and may not be real.", "rev-vdW-DF2": 648.0, "r²SCAN+rVV10": 773.0, "optB88-vdW": 648.0}, {"member": "Co(acac)3", "note": "None up to 923 K in RPBE. With shared crowding, 648 K. The cycles already deposit from 598 K in rev-vdW-DF2 (solid Al2O3), 698 K in r²SCAN+rVV10 (solid Al2O3) and 648 K in optB88-vdW (solid Al2O3), and only the favouring of that solid keeps this from counting. How much of it would form wasn't calculated. At 400 °C rev-vdW-DF2 favours solid Al2O3 after Co(acac)3, by 1.10 eV an atom; and C after Al(CH3)2Cl, by 1.82 eV an atom. The model keeps such atoms on top, for another dose to remove, so a real film may be less pure, or that solid. The precursor's carbon has no sink in the model's main runs, so any that stays shuts the face, and limits the growth by assumption. A lack of deposition by the precursor alone, or a window's upper end, is therefore no sign that it's stable. In the other limit, if its carbon can also become graphite with no barrier, which may be too easy, the precursor alone first goes on depositing at 550 °C in rev-vdW-DF2.", "rev-vdW-DF2": 673.0, "r²SCAN+rVV10": 773.0, "optB88-vdW": 673.0}, {"member": "Co(iPr-amd)2", "note": "None up to 923 K in RPBE. With shared crowding, 648 K. The cycles already deposit from 523 K in rev-vdW-DF2 (solid AlN) and 523 K in optB88-vdW (solid AlN), and only the favouring of that solid keeps this from counting. How much of it would form wasn't calculated. At 375 °C rev-vdW-DF2 favours solid AlN after Co(iPr-amd)2, by 1.12 eV an atom; and C after Al(CH3)2Cl, by 1.17 eV an atom. The model keeps such atoms on top, for another dose to remove, so a real film may be less pure, or that solid. As the precursor lands, a ligand already lets go of much of its hold on the metal, so its binding includes that, and its first barriers aren't those of the whole molecule. Whether a search finds such a form is partly chance, and can make similar precursors' binding differ by over 2 eV. The precursor's carbon has no sink in the model's main runs, so any that stays shuts the face, and limits the growth by assumption. A lack of deposition by the precursor alone, or a window's upper end, is therefore no sign that it's stable. In the other limit, if its carbon can also become graphite with no barrier, which may be too easy, the precursor alone first goes on depositing at 475 °C in rev-vdW-DF2. Each functional takes free Co(iPr-amd)2 at its own lowest spin, with 1 unpaired electron in rev-vdW-DF2, but 3 in r²SCAN+rVV10 and 3 in RPBE. On the face they all began from rev-vdW-DF2's spin, so one that favours another may bind it too weakly, by up to several tenths of an eV.", "rev-vdW-DF2": 598.0, "r²SCAN+rVV10": 748.0, "optB88-vdW": 623.0}, {"member": "Co(iPr-dad)2", "note": "None up to 923 K in RPBE. With shared crowding, 473 K. The cycles already deposit from 498 K in optB88-vdW (solid AlN), and only the favouring of that solid keeps this from counting. How much of it would form wasn't calculated. At 375 °C rev-vdW-DF2 favours solid AlN after Co(iPr-dad)2, by 0.81 eV an atom; and C after Al(CH3)2Cl, by 1.92 eV an atom. The model keeps such atoms on top, for another dose to remove, so a real film may be less pure, or that solid. The precursor's carbon has no sink in the model's main runs, so any that stays shuts the face, and limits the growth by assumption. A lack of deposition by the precursor alone, or a window's upper end, is therefore no sign that it's stable. In the other limit, if its carbon can also become graphite with no barrier, which may be too easy, the precursor alone first goes on depositing at 475 °C in rev-vdW-DF2.", "rev-vdW-DF2": 598.0, "r²SCAN+rVV10": 698.0, "optB88-vdW": 623.0}, {"member": "Co(tmeda)Cl2", "note": "None up to 923 K in RPBE. With shared crowding, 623 K. The cycles already deposit from 473 K in rev-vdW-DF2 (solid AlN), 548 K in r²SCAN+rVV10 (solid AlN) and 448 K in optB88-vdW (solid AlN), and only the favouring of that solid keeps this from counting. How much of it would form wasn't calculated. At 375 °C rev-vdW-DF2 favours solid C after Co(tmeda)Cl2, by 1.11 eV an atom; and C after Al(CH3)2Cl, by 1.17 eV an atom. The model keeps such atoms on top, for another dose to remove, so a real film may be less pure, or that solid. The precursor's carbon has no sink in the model's main runs, so any that stays shuts the face, and limits the growth by assumption. A lack of deposition by the precursor alone, or a window's upper end, is therefore no sign that it's stable. In the other limit, if its carbon can also become graphite with no barrier, which may be too easy, the precursor alone first goes on depositing at 500 °C in rev-vdW-DF2.", "rev-vdW-DF2": 598.0, "r²SCAN+rVV10": 623.0, "optB88-vdW": 598.0}, {"member": "Co2(CO)8", "note": "None up to 923 K in rev-vdW-DF2, r²SCAN+rVV10, optB88-vdW and RPBE. The cycles already deposit from 598 K in rev-vdW-DF2 (solid C), 798 K in r²SCAN+rVV10 (solid C) and 623 K in optB88-vdW (solid C), and only the favouring of that solid keeps this from counting. How much of it would form wasn't calculated. Any metal from the precursor by itself grows at this compound face's rates, though it would soon cover the face, so such growth may be false. The precursor's carbon has no sink in the model's main runs, so any that stays shuts the face, and limits the growth by assumption. A lack of deposition by the precursor alone, or a window's upper end, is therefore no sign that it's stable. In the other limit, if its carbon can also become graphite with no barrier, which may be too easy, the precursor alone first goes on depositing at 75 °C in rev-vdW-DF2."}, {"member": "CoCl2", "note": "With shared crowding, none. At 225 °C rev-vdW-DF2 favours solid CoCl2 after CoCl2, by 0.06 eV an atom; and C after Al(CH3)2Cl, by 1.42 eV an atom; and C after H2, by 0.05 eV an atom. The model keeps such atoms on top, for another dose to remove, so a real film may be less pure, or that solid. For this halide the functionals may err downhill. rev-vdW-DF2's enthalpy of 1/2 [CoCl2]2(g) → Co(s) + Cl2(g) at 25 °C is 0.99 eV, 40% under ωB97M-V's 1.66 (which uses the metal's measured sublimation), and optB88-vdW's is near it. So their growth, above all by the precursor alone, may be false or begin too cold. Any metal from the precursor by itself grows at this compound face's rates, though it would soon cover the face, so such growth may be false. In rev-vdW-DF2 CoCl2's dose is over 10,000 times its vapour pressure at 50 to 225 °C, so it would probably just condense there. The model doesn't let it, so any growth there may be false. Growth counts as self-limited at 650 °C in RPBE, though it's unlimited at a lower temperature. Only thresholds tell the two apart, so it may still rise in step with the dose. At 125 to 150 °C in r²SCAN+rVV10 the cycles don't settle, but swing, and their mean is given. Such swings need the model's uniform layer, and may not be real. In rev-vdW-DF2 at 175 to 400 °C a dose converts or removes nearly all of the main solid in the one layer within reach, so with a deeper reach it might go on.", "rev-vdW-DF2": 473.0, "r²SCAN+rVV10": 523.0, "optB88-vdW": 448.0, "RPBE": 523.0}, {"member": "CoCp(CO)2", "note": "None up to 923 K in RPBE. With shared crowding, none. The cycles already deposit from 598 K in rev-vdW-DF2 (solid C), 648 K in optB88-vdW (solid C) and 673 K in RPBE (solid C), and only the favouring of that solid keeps this from counting. How much of it would form wasn't calculated. The precursor's carbon has no sink in the model's main runs, so any that stays shuts the face, and limits the growth by assumption. A lack of deposition by the precursor alone, or a window's upper end, is therefore no sign that it's stable. In the other limit, if its carbon can also become graphite with no barrier, which may be too easy, the precursor alone first goes on depositing at 350 °C in rev-vdW-DF2. At 325 °C in r²SCAN+rVV10, where no growth is given, Co starts to deposit within 200 more cycles, though perhaps not as the pure film. A functional was run so long at one temperature at most, so growth may start late at others too. At 375 °C in rev-vdW-DF2; 350 °C in r²SCAN+rVV10; 400 °C in optB88-vdW the cycles don't settle, but swing, and their mean is given. Such swings need the model's uniform layer, and may not be real.", "rev-vdW-DF2": 748.0, "r²SCAN+rVV10": 623.0, "optB88-vdW": 773.0}, {"member": "CoCp2", "note": "None up to 923 K in RPBE. With shared crowding, none. The cycles already deposit from 623 K in rev-vdW-DF2 (solid C), 598 K in r²SCAN+rVV10 (solid Al4C3) and 648 K in optB88-vdW (solid C), and only the favouring of that solid keeps this from counting. How much of it would form wasn't calculated. The precursor's carbon has no sink in the model's main runs, so any that stays shuts the face, and limits the growth by assumption. A lack of deposition by the precursor alone, or a window's upper end, is therefore no sign that it's stable. In the other limit, if its carbon can also become graphite with no barrier, which may be too easy, the precursor alone first goes on depositing at 325 °C in rev-vdW-DF2. At 300 °C in r²SCAN+rVV10, where no growth is given, Co starts to deposit within 200 more cycles, though perhaps not as the pure film. A functional was run so long at one temperature at most, so growth may start late at others too. At 375 °C in rev-vdW-DF2; 325 to 350 °C in r²SCAN+rVV10; 400 °C in optB88-vdW the cycles don't settle, but swing, and their mean is given. Such swings need the model's uniform layer, and may not be real.", "rev-vdW-DF2": 748.0, "r²SCAN+rVV10": 623.0, "optB88-vdW": 773.0}, {"member": "CoH(PF3)4", "note": "None up to 923 K in rev-vdW-DF2, r²SCAN+rVV10, optB88-vdW and RPBE. Any metal from the precursor by itself grows at this compound face's rates, though it would soon cover the face, so such growth may be false. AlF leaves as fast as its vapour pressure in the model allows at 275 °C in rev-vdW-DF2; 425 °C in r²SCAN+rVV10. That rate is an upper bound, and the pressure can be several powers of ten off, so any etching, onset or end of growth there is unsure."}], "agreement": {"margin": 25.0, "all methods but RPBE": {"on_each_member's_sign": {"agree": 11, "disagree": 0}, "on_each_pair's_order": {"agree": 23, "disagree": 10, "too_close_to_tell": 22}}, "all methods": {"on_each_member's_sign": {"agree": 11, "disagree": 0}, "on_each_pair's_order": {"agree": 23, "disagree": 10, "too_close_to_tell": 22}}, "rev-vdW-DF2 against r²SCAN+rVV10": {"on_each_member's_sign": {"agree": 11, "disagree": 0}, "on_each_pair's_order": {"agree": 26, "disagree": 10, "too_close_to_tell": 19}, "mean_difference": -22.7, "mean_absolute_difference_as_percent_of_the_mean_size": 12.7, "mean_absolute_difference_in_changes_between_members_as_percent_of_their_mean_size": 113.4}, "optB88-vdW against r²SCAN+rVV10": {"on_each_member's_sign": {"agree": 11, "disagree": 0}, "on_each_pair's_order": {"agree": 25, "disagree": 10, "too_close_to_tell": 20}, "mean_difference": -20.5, "mean_absolute_difference_as_percent_of_the_mean_size": 12.4, "mean_absolute_difference_in_changes_between_members_as_percent_of_their_mean_size": 111.6}, "RPBE against r²SCAN+rVV10": {"on_each_member's_sign": {"agree": 2, "disagree": 0}, "on_each_pair's_order": {"agree": 1, "disagree": 0}, "mean_difference": -62.5, "mean_absolute_difference_as_percent_of_the_mean_size": 9.8, "mean_absolute_difference_in_changes_between_members_as_percent_of_their_mean_size": 55.6}}}, {"quantity": "the lowest temperature at which the precursor by itself goes on depositing its metal, or a carbide, nitride, oxide or phosphide of it, in K", "methods_and_checks": ["Our own mean-field simulations of thermal ALD on one face of the film, every 25 °C from 50 to 650 °C, with rate constants from plane-wave DFT: rev-vdW-DF2's structures and vibrations, and each functional's single points. The model has only the film's own surface and buries free carbon only where a quantity says so, so it can miss the decomposition that ends a real window. It assumes that by-products never return, so that an uphill cycle can run, that a dose of Si or B limits itself, and that just one layer of a compound film can react in a cycle, and mixes freely. It also assumes that H and a co-reactant's own species don't crowd the precursor's, though in DFT's layers they do. Many windows rest on that, so a note gives rev-vdW-DF2's value with shared crowding where it differs. Each cycle has its own list of steps, whose choice can change a carbon-bearing precursor's growth hundreds of times, and decide whether there is any. A full layer can jam, since a step's products need their whole size in it, which can give a false lack of growth. Growth can be very sensitive to those sizes: making one residue 7% smaller cut one cycle's a hundredfold, and giving fragments that differ only in H their own sizes, in place of one, moved some onsets by over 200 K, in several functionals alike. Growth counts as the film's where it's near its composition, the precursor doesn't go on depositing with its residues, and no one foreign solid stays favoured, with over one atom a nm² of its foreign elements on the face, through all the doses (in unlimited growth, the precursor's) of the last cycle, or of most of the last ones where they swing. One usually is after some dose, so a real film may be impure. Growth doesn't count as self-limited where a longer dose of the precursor, or of a co-reactant with Al or Zn, was found to raise the deposit steeply, to several layers. All four functionals put every checked deposition from a halide, a carbonyl or RuO4 too far uphill, by about half of its enthalpy's mean size, so a lack of growth, or etching, may be false even where they agree. This model missed our pass mark against published processes (70% of each outcome right, and temperatures within 50 K, better than guessing their median and 75% in order). So did an earlier version, whose cases guided its changes. It ran at its own doses, on flat faces, and is fitted to no case, but wasn't built blind to any. Growth counted, self-limited or not, at any temperature that the paper tried, unless one foreign solid stayed favoured. The figures are rev-vdW-DF2's. Its new cases are too few for a pass. Of 6 processes that grew the metal, it grew it in 3, but all of those are just old cases with one more dose. In 6 that grew an oxide or a nitride, it grew no metal, but nothing else either. For 7 precursors, its temperatures of decomposition were a mean 219 K from the published ones (42% of the absolute temperature; +162 K with its sign), or 120 K (23%; +40 K) if their carbon can become graphite, against 85 K for guessing their median. Many of the published ones are only upper bounds, and one is disputed. On the old cases, which are no test of the changes, it grew the metal in 19 of the 24 that did (RPBE in 4, and rev-vdW-DF2 in 2 if every adsorbate crowds every other), and wrongly in 3 of the 11 that didn't. It was off by 78 K (16%; +58 K) in 18 lowest reported temperatures of growth, against 47 K for guessing, and by 267 K (50%; +255 K) in 8 of decomposition, or 126 K (24%; +37 K) with graphite, against 86 K. Temperatures outside 50 to 650 °C count as those ends, and without graphite 9 of the 15 precursors didn't decompose below 650 °C. Most of the processes that grew the metal burn the ligands of Ru, Rh or Ir, and none confirms the model's growth from a chloride, or of a silicide or an aluminide. The model also missed our pass mark on published processes for Co, Cu, Ni, Pt, W and four nitrides, with no silicide or aluminide among them. They were listed beforehand, but the model was then changed after runs on closely related cycles, and a few weren't calculated. In rev-vdW-DF2 it grew the metal in 13 of 15 that did (7 if every adsorbate crowds every other, and 4 in RPBE), though two of those were only a Cu precursor's own decomposition. The count stayed at 13 until more of nitrogen's steps were added, which made it 14, but that came after these results had been seen, so the gain is no test. It grew the metal in just 2 of 12 more that had been set aside as poorer tests. It grew a conducting nitride in 2 of 10 that did, and only from 450 °C. Of 28 that gave an oxide, another nitride or nothing, it wrongly grew the conductor in 11 (4 with that crowding), and nothing in 14. With O₂ or O₃ as the only co-reactant, all 12 processes of Co, Cu, Ni and W really gave oxides, but it gave the metal in 7. It was off by a mean 122 K (23% of the absolute temperature; +89 K with its sign) in 11 lowest reported temperatures of growth, most of all on the nitrides, against 79 K for guessing their median. In 11 temperatures of decomposition, many only bounds and none on Cu or Ni, it was off by 264 K (51%; +264 K), or 135 K (26%; +84 K) with graphite, against 66 K. Those figures count as 650 °C the 2 that didn't grow below that, and the 7 that didn't decompose (1 with graphite)."], "members": [{"member": "Co(CH2CHCH2)(CO)3", "note": "No temperature can be given in RPBE. With shared crowding, 448 K. Any metal from the precursor by itself grows at this compound face's rates, though it would soon cover the face, so such growth may be false. The precursor's carbon has no sink in the model's main runs, so any that stays shuts the face, and limits the growth by assumption. A lack of deposition by the precursor alone, or a window's upper end, is therefore no sign that it's stable. In the other limit, if its carbon can also become graphite with no barrier, which may be too easy, the precursor alone first goes on depositing at 150 °C in rev-vdW-DF2.", "rev-vdW-DF2": 423.0, "r²SCAN+rVV10": 498.0, "optB88-vdW": 398.0}, {"member": "Co(CO)3(NO)", "note": "No temperature can be given in rev-vdW-DF2, r²SCAN+rVV10 and optB88-vdW. Any metal from the precursor by itself grows at this compound face's rates, though it would soon cover the face, so such growth may be false. The precursor's carbon has no sink in the model's main runs, so any that stays shuts the face, and limits the growth by assumption. A lack of deposition by the precursor alone, or a window's upper end, is therefore no sign that it's stable. In the other limit, if its carbon can also become graphite with no barrier, which may be too easy, the precursor alone still stops up to 650 °C in rev-vdW-DF2. Other residues, or fragments that don't reach bare C, can still shut the face, so that is no sign of stability either. Near or below the simulated amounts of N*, DFT's layers rebuild the face or react, so their saturation is unsure, and a real face may go on reacting.", "RPBE": 848.0}, {"member": "Co(EtCp)2", "note": "No temperature can be given in rev-vdW-DF2, r²SCAN+rVV10, optB88-vdW and RPBE. The precursor's carbon has no sink in the model's main runs, so any that stays shuts the face, and limits the growth by assumption. A lack of deposition by the precursor alone, or a window's upper end, is therefore no sign that it's stable. In the other limit, if its carbon can also become graphite with no barrier, which may be too easy, the precursor alone first goes on depositing at 550 °C in rev-vdW-DF2."}, {"member": "Co(Me-amd)2", "note": "No temperature can be given in rev-vdW-DF2, r²SCAN+rVV10, optB88-vdW and RPBE. The precursor's carbon has no sink in the model's main runs, so any that stays shuts the face, and limits the growth by assumption. A lack of deposition by the precursor alone, or a window's upper end, is therefore no sign that it's stable. In the other limit, if its carbon can also become graphite with no barrier, which may be too easy, the precursor alone first goes on depositing at 150 °C in rev-vdW-DF2. Each functional takes free Co(Me-amd)2 at its own lowest spin, with 1 unpaired electron in rev-vdW-DF2, but 3 in r²SCAN+rVV10. On the face they all began from rev-vdW-DF2's spin, so one that favours another may bind it too weakly, by up to several tenths of an eV."}, {"member": "Co(acac)2", "note": "No temperature can be given in rev-vdW-DF2, r²SCAN+rVV10, optB88-vdW and RPBE. The precursor's carbon has no sink in the model's main runs, so any that stays shuts the face, and limits the growth by assumption. A lack of deposition by the precursor alone, or a window's upper end, is therefore no sign that it's stable. In the other limit, if its carbon can also become graphite with no barrier, which may be too easy, the precursor alone first goes on depositing at 600 °C in rev-vdW-DF2. Each functional takes free Co(acac)2 at its own lowest spin, with 1 unpaired electron in rev-vdW-DF2, but 3 in r²SCAN+rVV10. On the face they all began from rev-vdW-DF2's spin, so one that favours another may bind it too weakly, by up to several tenths of an eV."}, {"member": "Co(acac)3", "note": "No temperature can be given in rev-vdW-DF2, r²SCAN+rVV10, optB88-vdW and RPBE. The precursor's carbon has no sink in the model's main runs, so any that stays shuts the face, and limits the growth by assumption. A lack of deposition by the precursor alone, or a window's upper end, is therefore no sign that it's stable. In the other limit, if its carbon can also become graphite with no barrier, which may be too easy, the precursor alone first goes on depositing at 550 °C in rev-vdW-DF2."}, {"member": "Co(iPr-amd)2", "note": "No temperature can be given in rev-vdW-DF2, r²SCAN+rVV10, optB88-vdW and RPBE. As the precursor lands, a ligand already lets go of much of its hold on the metal, so its binding includes that, and its first barriers aren't those of the whole molecule. Whether a search finds such a form is partly chance, and can make similar precursors' binding differ by over 2 eV. The precursor's carbon has no sink in the model's main runs, so any that stays shuts the face, and limits the growth by assumption. A lack of deposition by the precursor alone, or a window's upper end, is therefore no sign that it's stable. In the other limit, if its carbon can also become graphite with no barrier, which may be too easy, the precursor alone first goes on depositing at 475 °C in rev-vdW-DF2. Each functional takes free Co(iPr-amd)2 at its own lowest spin, with 1 unpaired electron in rev-vdW-DF2, but 3 in r²SCAN+rVV10 and 3 in RPBE. On the face they all began from rev-vdW-DF2's spin, so one that favours another may bind it too weakly, by up to several tenths of an eV."}, {"member": "Co(iPr-dad)2", "note": "No temperature can be given in rev-vdW-DF2, r²SCAN+rVV10, optB88-vdW and RPBE. The precursor's carbon has no sink in the model's main runs, so any that stays shuts the face, and limits the growth by assumption. A lack of deposition by the precursor alone, or a window's upper end, is therefore no sign that it's stable. In the other limit, if its carbon can also become graphite with no barrier, which may be too easy, the precursor alone first goes on depositing at 475 °C in rev-vdW-DF2."}, {"member": "Co(tmeda)Cl2", "note": "No temperature can be given in rev-vdW-DF2, r²SCAN+rVV10, optB88-vdW and RPBE. The precursor's carbon has no sink in the model's main runs, so any that stays shuts the face, and limits the growth by assumption. A lack of deposition by the precursor alone, or a window's upper end, is therefore no sign that it's stable. In the other limit, if its carbon can also become graphite with no barrier, which may be too easy, the precursor alone first goes on depositing at 500 °C in rev-vdW-DF2."}, {"member": "Co2(CO)8", "note": "Perhaps lower in optB88-vdW and RPBE. Any metal from the precursor by itself grows at this compound face's rates, though it would soon cover the face, so such growth may be false. The precursor's carbon has no sink in the model's main runs, so any that stays shuts the face, and limits the growth by assumption. A lack of deposition by the precursor alone, or a window's upper end, is therefore no sign that it's stable. In the other limit, if its carbon can also become graphite with no barrier, which may be too easy, the precursor alone first goes on depositing at 75 °C in rev-vdW-DF2.", "rev-vdW-DF2": 348.0, "r²SCAN+rVV10": 373.0, "optB88-vdW": 323.0, "RPBE": 323.0}, {"member": "CoCl2", "note": "None up to 923 K in r²SCAN+rVV10 and RPBE. For this halide the functionals may err downhill. rev-vdW-DF2's enthalpy of 1/2 [CoCl2]2(g) → Co(s) + Cl2(g) at 25 °C is 0.99 eV, 40% under ωB97M-V's 1.66 (which uses the metal's measured sublimation), and optB88-vdW's is near it. So their growth, above all by the precursor alone, may be false or begin too cold. Any metal from the precursor by itself grows at this compound face's rates, though it would soon cover the face, so such growth may be false. In rev-vdW-DF2 CoCl2's dose is over 10,000 times its vapour pressure at 50 to 225 °C, so it would probably just condense there. The model doesn't let it, so any growth there may be false.", "rev-vdW-DF2": 573.0, "optB88-vdW": 598.0}, {"member": "CoCp(CO)2", "note": "No temperature can be given in rev-vdW-DF2, r²SCAN+rVV10, optB88-vdW and RPBE. The precursor's carbon has no sink in the model's main runs, so any that stays shuts the face, and limits the growth by assumption. A lack of deposition by the precursor alone, or a window's upper end, is therefore no sign that it's stable. In the other limit, if its carbon can also become graphite with no barrier, which may be too easy, the precursor alone first goes on depositing at 350 °C in rev-vdW-DF2."}, {"member": "CoCp2", "note": "No temperature can be given in rev-vdW-DF2, r²SCAN+rVV10, optB88-vdW and RPBE. The precursor's carbon has no sink in the model's main runs, so any that stays shuts the face, and limits the growth by assumption. A lack of deposition by the precursor alone, or a window's upper end, is therefore no sign that it's stable. In the other limit, if its carbon can also become graphite with no barrier, which may be too easy, the precursor alone first goes on depositing at 325 °C in rev-vdW-DF2."}, {"member": "CoH(PF3)4", "note": "None up to 923 K in RPBE. Any metal from the precursor by itself grows at this compound face's rates, though it would soon cover the face, so such growth may be false. AlF leaves as fast as its vapour pressure in the model allows at 275 °C in rev-vdW-DF2. That rate is an upper bound, and the pressure can be several powers of ten off, so any etching, onset or end of growth there is unsure.", "rev-vdW-DF2": 773.0, "r²SCAN+rVV10": 898.0, "optB88-vdW": 723.0}], "agreement": {"margin": 25.0, "all methods but RPBE": {"on_each_member's_sign": {"agree": 4, "disagree": 0}, "on_each_pair's_order": {"agree": 6, "disagree": 0}}, "all methods": {"on_each_member's_sign": {"agree": 4, "disagree": 0}, "on_each_pair's_order": {"agree": 6, "disagree": 0}}, "optB88-vdW against rev-vdW-DF2": {"on_each_member's_sign": {"agree": 4, "disagree": 0}, "on_each_pair's_order": {"agree": 6, "disagree": 0}, "mean_difference": -18.8, "mean_absolute_difference_as_percent_of_the_mean_size": 5.9, "mean_absolute_difference_in_changes_between_members_as_percent_of_their_mean_size": 15.8}, "r²SCAN+rVV10 against rev-vdW-DF2": {"on_each_member's_sign": {"agree": 3, "disagree": 0}, "on_each_pair's_order": {"agree": 3, "disagree": 0}, "mean_absolute_difference_as_percent_of_the_mean_size": 14.6, "mean_absolute_difference_in_changes_between_members_as_percent_of_their_mean_size": 23.5}}}, {"quantity": "the lowest temperature at which one dose of the precursor by itself leaves a C atom a nm² in broken ligands, in K", "methods_and_checks": ["Our own mean-field simulations of thermal ALD on one face of the film, every 25 °C from 50 to 650 °C, with rate constants from plane-wave DFT: rev-vdW-DF2's structures and vibrations, and each functional's single points. The model has only the film's own surface and buries free carbon only where a quantity says so, so it can miss the decomposition that ends a real window. It assumes that by-products never return, so that an uphill cycle can run, that a dose of Si or B limits itself, and that just one layer of a compound film can react in a cycle, and mixes freely. It also assumes that H and a co-reactant's own species don't crowd the precursor's, though in DFT's layers they do. Many windows rest on that, so a note gives rev-vdW-DF2's value with shared crowding where it differs. Each cycle has its own list of steps, whose choice can change a carbon-bearing precursor's growth hundreds of times, and decide whether there is any. A full layer can jam, since a step's products need their whole size in it, which can give a false lack of growth. Growth can be very sensitive to those sizes: making one residue 7% smaller cut one cycle's a hundredfold, and giving fragments that differ only in H their own sizes, in place of one, moved some onsets by over 200 K, in several functionals alike. Growth counts as the film's where it's near its composition, the precursor doesn't go on depositing with its residues, and no one foreign solid stays favoured, with over one atom a nm² of its foreign elements on the face, through all the doses (in unlimited growth, the precursor's) of the last cycle, or of most of the last ones where they swing. One usually is after some dose, so a real film may be impure. Growth doesn't count as self-limited where a longer dose of the precursor, or of a co-reactant with Al or Zn, was found to raise the deposit steeply, to several layers. All four functionals put every checked deposition from a halide, a carbonyl or RuO4 too far uphill, by about half of its enthalpy's mean size, so a lack of growth, or etching, may be false even where they agree. This model missed our pass mark against published processes (70% of each outcome right, and temperatures within 50 K, better than guessing their median and 75% in order). So did an earlier version, whose cases guided its changes. It ran at its own doses, on flat faces, and is fitted to no case, but wasn't built blind to any. Growth counted, self-limited or not, at any temperature that the paper tried, unless one foreign solid stayed favoured. The figures are rev-vdW-DF2's. Its new cases are too few for a pass. Of 6 processes that grew the metal, it grew it in 3, but all of those are just old cases with one more dose. In 6 that grew an oxide or a nitride, it grew no metal, but nothing else either. For 7 precursors, its temperatures of decomposition were a mean 219 K from the published ones (42% of the absolute temperature; +162 K with its sign), or 120 K (23%; +40 K) if their carbon can become graphite, against 85 K for guessing their median. Many of the published ones are only upper bounds, and one is disputed. On the old cases, which are no test of the changes, it grew the metal in 19 of the 24 that did (RPBE in 4, and rev-vdW-DF2 in 2 if every adsorbate crowds every other), and wrongly in 3 of the 11 that didn't. It was off by 78 K (16%; +58 K) in 18 lowest reported temperatures of growth, against 47 K for guessing, and by 267 K (50%; +255 K) in 8 of decomposition, or 126 K (24%; +37 K) with graphite, against 86 K. Temperatures outside 50 to 650 °C count as those ends, and without graphite 9 of the 15 precursors didn't decompose below 650 °C. Most of the processes that grew the metal burn the ligands of Ru, Rh or Ir, and none confirms the model's growth from a chloride, or of a silicide or an aluminide. The model also missed our pass mark on published processes for Co, Cu, Ni, Pt, W and four nitrides, with no silicide or aluminide among them. They were listed beforehand, but the model was then changed after runs on closely related cycles, and a few weren't calculated. In rev-vdW-DF2 it grew the metal in 13 of 15 that did (7 if every adsorbate crowds every other, and 4 in RPBE), though two of those were only a Cu precursor's own decomposition. The count stayed at 13 until more of nitrogen's steps were added, which made it 14, but that came after these results had been seen, so the gain is no test. It grew the metal in just 2 of 12 more that had been set aside as poorer tests. It grew a conducting nitride in 2 of 10 that did, and only from 450 °C. Of 28 that gave an oxide, another nitride or nothing, it wrongly grew the conductor in 11 (4 with that crowding), and nothing in 14. With O₂ or O₃ as the only co-reactant, all 12 processes of Co, Cu, Ni and W really gave oxides, but it gave the metal in 7. It was off by a mean 122 K (23% of the absolute temperature; +89 K with its sign) in 11 lowest reported temperatures of growth, most of all on the nitrides, against 79 K for guessing their median. In 11 temperatures of decomposition, many only bounds and none on Cu or Ni, it was off by 264 K (51%; +264 K), or 135 K (26%; +84 K) with graphite, against 66 K. Those figures count as 650 °C the 2 that didn't grow below that, and the 7 that didn't decompose (1 with graphite)."], "members": [{"member": "Co(CH2CHCH2)(CO)3", "note": "None up to 923 K in RPBE. Perhaps lower in rev-vdW-DF2, r²SCAN+rVV10 and optB88-vdW. Any metal from the precursor by itself grows at this compound face's rates, though it would soon cover the face, so such growth may be false. The precursor's carbon has no sink in the model's main runs, so any that stays shuts the face, and limits the growth by assumption. A lack of deposition by the precursor alone, or a window's upper end, is therefore no sign that it's stable. In the other limit, if its carbon can also become graphite with no barrier, which may be too easy, the precursor alone first goes on depositing at 150 °C in rev-vdW-DF2.", "rev-vdW-DF2": 323.0, "r²SCAN+rVV10": 323.0, "optB88-vdW": 323.0}, {"member": "Co(CO)3(NO)", "note": "None up to 923 K in rev-vdW-DF2, r²SCAN+rVV10, optB88-vdW and RPBE. Any metal from the precursor by itself grows at this compound face's rates, though it would soon cover the face, so such growth may be false. The precursor's carbon has no sink in the model's main runs, so any that stays shuts the face, and limits the growth by assumption. A lack of deposition by the precursor alone, or a window's upper end, is therefore no sign that it's stable. In the other limit, if its carbon can also become graphite with no barrier, which may be too easy, the precursor alone still stops up to 650 °C in rev-vdW-DF2. Other residues, or fragments that don't reach bare C, can still shut the face, so that is no sign of stability either. Near or below the simulated amounts of N*, DFT's layers rebuild the face or react, so their saturation is unsure, and a real face may go on reacting."}, {"member": "Co(EtCp)2", "note": "None up to 923 K in RPBE. Perhaps lower in rev-vdW-DF2, r²SCAN+rVV10 and optB88-vdW. The precursor's carbon has no sink in the model's main runs, so any that stays shuts the face, and limits the growth by assumption. A lack of deposition by the precursor alone, or a window's upper end, is therefore no sign that it's stable. In the other limit, if its carbon can also become graphite with no barrier, which may be too easy, the precursor alone first goes on depositing at 550 °C in rev-vdW-DF2.", "rev-vdW-DF2": 323.0, "r²SCAN+rVV10": 323.0, "optB88-vdW": 323.0}, {"member": "Co(Me-amd)2", "note": "Perhaps lower in rev-vdW-DF2, r²SCAN+rVV10, optB88-vdW and RPBE. The precursor's carbon has no sink in the model's main runs, so any that stays shuts the face, and limits the growth by assumption. A lack of deposition by the precursor alone, or a window's upper end, is therefore no sign that it's stable. In the other limit, if its carbon can also become graphite with no barrier, which may be too easy, the precursor alone first goes on depositing at 150 °C in rev-vdW-DF2. Each functional takes free Co(Me-amd)2 at its own lowest spin, with 1 unpaired electron in rev-vdW-DF2, but 3 in r²SCAN+rVV10. On the face they all began from rev-vdW-DF2's spin, so one that favours another may bind it too weakly, by up to several tenths of an eV.", "rev-vdW-DF2": 323.0, "r²SCAN+rVV10": 323.0, "optB88-vdW": 323.0, "RPBE": 323.0}, {"member": "Co(acac)2", "note": "None up to 923 K in RPBE. Perhaps lower in rev-vdW-DF2, r²SCAN+rVV10 and optB88-vdW. The precursor's carbon has no sink in the model's main runs, so any that stays shuts the face, and limits the growth by assumption. A lack of deposition by the precursor alone, or a window's upper end, is therefore no sign that it's stable. In the other limit, if its carbon can also become graphite with no barrier, which may be too easy, the precursor alone first goes on depositing at 600 °C in rev-vdW-DF2. Each functional takes free Co(acac)2 at its own lowest spin, with 1 unpaired electron in rev-vdW-DF2, but 3 in r²SCAN+rVV10. On the face they all began from rev-vdW-DF2's spin, so one that favours another may bind it too weakly, by up to several tenths of an eV.", "rev-vdW-DF2": 323.0, "r²SCAN+rVV10": 323.0, "optB88-vdW": 323.0}, {"member": "Co(acac)3", "note": "None up to 923 K in RPBE. Perhaps lower in rev-vdW-DF2, r²SCAN+rVV10 and optB88-vdW. The precursor's carbon has no sink in the model's main runs, so any that stays shuts the face, and limits the growth by assumption. A lack of deposition by the precursor alone, or a window's upper end, is therefore no sign that it's stable. In the other limit, if its carbon can also become graphite with no barrier, which may be too easy, the precursor alone first goes on depositing at 550 °C in rev-vdW-DF2.", "rev-vdW-DF2": 323.0, "r²SCAN+rVV10": 323.0, "optB88-vdW": 323.0}, {"member": "Co(iPr-amd)2", "note": "None up to 923 K in RPBE. Perhaps lower in rev-vdW-DF2, r²SCAN+rVV10 and optB88-vdW. As the precursor lands, a ligand already lets go of much of its hold on the metal, so its binding includes that, and its first barriers aren't those of the whole molecule. Whether a search finds such a form is partly chance, and can make similar precursors' binding differ by over 2 eV. The precursor's carbon has no sink in the model's main runs, so any that stays shuts the face, and limits the growth by assumption. A lack of deposition by the precursor alone, or a window's upper end, is therefore no sign that it's stable. In the other limit, if its carbon can also become graphite with no barrier, which may be too easy, the precursor alone first goes on depositing at 475 °C in rev-vdW-DF2. Each functional takes free Co(iPr-amd)2 at its own lowest spin, with 1 unpaired electron in rev-vdW-DF2, but 3 in r²SCAN+rVV10 and 3 in RPBE. On the face they all began from rev-vdW-DF2's spin, so one that favours another may bind it too weakly, by up to several tenths of an eV.", "rev-vdW-DF2": 323.0, "r²SCAN+rVV10": 323.0, "optB88-vdW": 323.0}, {"member": "Co(iPr-dad)2", "note": "None up to 923 K in RPBE. Perhaps lower in rev-vdW-DF2, r²SCAN+rVV10 and optB88-vdW. The precursor's carbon has no sink in the model's main runs, so any that stays shuts the face, and limits the growth by assumption. A lack of deposition by the precursor alone, or a window's upper end, is therefore no sign that it's stable. In the other limit, if its carbon can also become graphite with no barrier, which may be too easy, the precursor alone first goes on depositing at 475 °C in rev-vdW-DF2.", "rev-vdW-DF2": 323.0, "r²SCAN+rVV10": 323.0, "optB88-vdW": 323.0}, {"member": "Co(tmeda)Cl2", "note": "None up to 923 K in RPBE. Perhaps lower in rev-vdW-DF2, r²SCAN+rVV10 and optB88-vdW. The precursor's carbon has no sink in the model's main runs, so any that stays shuts the face, and limits the growth by assumption. A lack of deposition by the precursor alone, or a window's upper end, is therefore no sign that it's stable. In the other limit, if its carbon can also become graphite with no barrier, which may be too easy, the precursor alone first goes on depositing at 500 °C in rev-vdW-DF2.", "rev-vdW-DF2": 323.0, "r²SCAN+rVV10": 323.0, "optB88-vdW": 323.0}, {"member": "Co2(CO)8", "note": "None up to 923 K in RPBE. Any metal from the precursor by itself grows at this compound face's rates, though it would soon cover the face, so such growth may be false. The precursor's carbon has no sink in the model's main runs, so any that stays shuts the face, and limits the growth by assumption. A lack of deposition by the precursor alone, or a window's upper end, is therefore no sign that it's stable. In the other limit, if its carbon can also become graphite with no barrier, which may be too easy, the precursor alone first goes on depositing at 75 °C in rev-vdW-DF2.", "rev-vdW-DF2": 848.0, "r²SCAN+rVV10": 898.0, "optB88-vdW": 823.0}, {"member": "CoCp(CO)2", "note": "Perhaps lower in rev-vdW-DF2, r²SCAN+rVV10 and optB88-vdW. The precursor's carbon has no sink in the model's main runs, so any that stays shuts the face, and limits the growth by assumption. A lack of deposition by the precursor alone, or a window's upper end, is therefore no sign that it's stable. In the other limit, if its carbon can also become graphite with no barrier, which may be too easy, the precursor alone first goes on depositing at 350 °C in rev-vdW-DF2.", "rev-vdW-DF2": 323.0, "r²SCAN+rVV10": 323.0, "optB88-vdW": 323.0, "RPBE": 448.0}, {"member": "CoCp2", "note": "None up to 923 K in RPBE. Perhaps lower in rev-vdW-DF2, r²SCAN+rVV10 and optB88-vdW. The precursor's carbon has no sink in the model's main runs, so any that stays shuts the face, and limits the growth by assumption. A lack of deposition by the precursor alone, or a window's upper end, is therefore no sign that it's stable. In the other limit, if its carbon can also become graphite with no barrier, which may be too easy, the precursor alone first goes on depositing at 325 °C in rev-vdW-DF2.", "rev-vdW-DF2": 323.0, "r²SCAN+rVV10": 323.0, "optB88-vdW": 323.0}], "agreement": {"margin": 25.0, "all methods but RPBE": {"on_each_member's_sign": {"agree": 11, "disagree": 0}, "on_each_pair's_order": {"agree": 10, "disagree": 0, "too_close_to_tell": 45}}, "all methods": {"on_each_member's_sign": {"agree": 11, "disagree": 0}, "on_each_pair's_order": {"agree": 10, "disagree": 0, "too_close_to_tell": 45}}, "r²SCAN+rVV10 against rev-vdW-DF2": {"on_each_member's_sign": {"agree": 11, "disagree": 0}, "on_each_pair's_order": {"agree": 10, "disagree": 0, "too_close_to_tell": 45}, "mean_difference": 4.55, "mean_absolute_difference_as_percent_of_the_mean_size": 1.2, "mean_absolute_difference_in_changes_between_members_as_percent_of_their_mean_size": 9.5}, "optB88-vdW against rev-vdW-DF2": {"on_each_member's_sign": {"agree": 11, "disagree": 0}, "on_each_pair's_order": {"agree": 10, "disagree": 0, "too_close_to_tell": 45}, "mean_difference": -2.27, "mean_absolute_difference_as_percent_of_the_mean_size": 0.6, "mean_absolute_difference_in_changes_between_members_as_percent_of_their_mean_size": 4.8}, "RPBE against rev-vdW-DF2": {"on_each_member's_sign": {"agree": 2, "disagree": 0}, "on_each_pair's_order": {"agree": 0, "disagree": 0, "too_close_to_tell": 1}, "mean_difference": 62.5, "mean_absolute_difference_as_percent_of_the_mean_size": 19.3, "mean_absolute_difference_in_changes_between_members_as_percent_of_their_mean_size": null}}}, {"quantity": "the lowest temperature at which the precursor by itself goes on depositing if its carbon can also become graphite with no barrier, in K", "methods_and_checks": ["Our own mean-field simulations of thermal ALD on one face of the film, every 25 °C from 50 to 650 °C, with rate constants from plane-wave DFT: rev-vdW-DF2's structures and vibrations, and each functional's single points. The model has only the film's own surface and buries free carbon only where a quantity says so, so it can miss the decomposition that ends a real window. It assumes that by-products never return, so that an uphill cycle can run, that a dose of Si or B limits itself, and that just one layer of a compound film can react in a cycle, and mixes freely. It also assumes that H and a co-reactant's own species don't crowd the precursor's, though in DFT's layers they do. Many windows rest on that, so a note gives rev-vdW-DF2's value with shared crowding where it differs. Each cycle has its own list of steps, whose choice can change a carbon-bearing precursor's growth hundreds of times, and decide whether there is any. A full layer can jam, since a step's products need their whole size in it, which can give a false lack of growth. Growth can be very sensitive to those sizes: making one residue 7% smaller cut one cycle's a hundredfold, and giving fragments that differ only in H their own sizes, in place of one, moved some onsets by over 200 K, in several functionals alike. Growth counts as the film's where it's near its composition, the precursor doesn't go on depositing with its residues, and no one foreign solid stays favoured, with over one atom a nm² of its foreign elements on the face, through all the doses (in unlimited growth, the precursor's) of the last cycle, or of most of the last ones where they swing. One usually is after some dose, so a real film may be impure. Growth doesn't count as self-limited where a longer dose of the precursor, or of a co-reactant with Al or Zn, was found to raise the deposit steeply, to several layers. All four functionals put every checked deposition from a halide, a carbonyl or RuO4 too far uphill, by about half of its enthalpy's mean size, so a lack of growth, or etching, may be false even where they agree. This model missed our pass mark against published processes (70% of each outcome right, and temperatures within 50 K, better than guessing their median and 75% in order). So did an earlier version, whose cases guided its changes. It ran at its own doses, on flat faces, and is fitted to no case, but wasn't built blind to any. Growth counted, self-limited or not, at any temperature that the paper tried, unless one foreign solid stayed favoured. The figures are rev-vdW-DF2's. Its new cases are too few for a pass. Of 6 processes that grew the metal, it grew it in 3, but all of those are just old cases with one more dose. In 6 that grew an oxide or a nitride, it grew no metal, but nothing else either. For 7 precursors, its temperatures of decomposition were a mean 219 K from the published ones (42% of the absolute temperature; +162 K with its sign), or 120 K (23%; +40 K) if their carbon can become graphite, against 85 K for guessing their median. Many of the published ones are only upper bounds, and one is disputed. On the old cases, which are no test of the changes, it grew the metal in 19 of the 24 that did (RPBE in 4, and rev-vdW-DF2 in 2 if every adsorbate crowds every other), and wrongly in 3 of the 11 that didn't. It was off by 78 K (16%; +58 K) in 18 lowest reported temperatures of growth, against 47 K for guessing, and by 267 K (50%; +255 K) in 8 of decomposition, or 126 K (24%; +37 K) with graphite, against 86 K. Temperatures outside 50 to 650 °C count as those ends, and without graphite 9 of the 15 precursors didn't decompose below 650 °C. Most of the processes that grew the metal burn the ligands of Ru, Rh or Ir, and none confirms the model's growth from a chloride, or of a silicide or an aluminide. The model also missed our pass mark on published processes for Co, Cu, Ni, Pt, W and four nitrides, with no silicide or aluminide among them. They were listed beforehand, but the model was then changed after runs on closely related cycles, and a few weren't calculated. In rev-vdW-DF2 it grew the metal in 13 of 15 that did (7 if every adsorbate crowds every other, and 4 in RPBE), though two of those were only a Cu precursor's own decomposition. The count stayed at 13 until more of nitrogen's steps were added, which made it 14, but that came after these results had been seen, so the gain is no test. It grew the metal in just 2 of 12 more that had been set aside as poorer tests. It grew a conducting nitride in 2 of 10 that did, and only from 450 °C. Of 28 that gave an oxide, another nitride or nothing, it wrongly grew the conductor in 11 (4 with that crowding), and nothing in 14. With O₂ or O₃ as the only co-reactant, all 12 processes of Co, Cu, Ni and W really gave oxides, but it gave the metal in 7. It was off by a mean 122 K (23% of the absolute temperature; +89 K with its sign) in 11 lowest reported temperatures of growth, most of all on the nitrides, against 79 K for guessing their median. In 11 temperatures of decomposition, many only bounds and none on Cu or Ni, it was off by 264 K (51%; +264 K), or 135 K (26%; +84 K) with graphite, against 66 K. Those figures count as 650 °C the 2 that didn't grow below that, and the 7 that didn't decompose (1 with graphite)."], "members": [{"member": "Co(CH2CHCH2)(CO)3", "note": "No temperature can be given in RPBE. With shared crowding, 448 K. Any metal from the precursor by itself grows at this compound face's rates, though it would soon cover the face, so such growth may be false. The precursor's carbon has no sink in the model's main runs, so any that stays shuts the face, and limits the growth by assumption. A lack of deposition by the precursor alone, or a window's upper end, is therefore no sign that it's stable. In the other limit, if its carbon can also become graphite with no barrier, which may be too easy, the precursor alone first goes on depositing at 150 °C in rev-vdW-DF2.", "rev-vdW-DF2": 423.0, "r²SCAN+rVV10": 473.0, "optB88-vdW": 398.0}, {"member": "Co(CO)3(NO)", "note": "No temperature can be given in rev-vdW-DF2, r²SCAN+rVV10 and optB88-vdW. Any metal from the precursor by itself grows at this compound face's rates, though it would soon cover the face, so such growth may be false. The precursor's carbon has no sink in the model's main runs, so any that stays shuts the face, and limits the growth by assumption. A lack of deposition by the precursor alone, or a window's upper end, is therefore no sign that it's stable. In the other limit, if its carbon can also become graphite with no barrier, which may be too easy, the precursor alone still stops up to 650 °C in rev-vdW-DF2. Other residues, or fragments that don't reach bare C, can still shut the face, so that is no sign of stability either. Near or below the simulated amounts of N*, DFT's layers rebuild the face or react, so their saturation is unsure, and a real face may go on reacting.", "RPBE": 848.0}, {"member": "Co(EtCp)2", "note": "No temperature can be given in RPBE. The precursor's carbon has no sink in the model's main runs, so any that stays shuts the face, and limits the growth by assumption. A lack of deposition by the precursor alone, or a window's upper end, is therefore no sign that it's stable. In the other limit, if its carbon can also become graphite with no barrier, which may be too easy, the precursor alone first goes on depositing at 550 °C in rev-vdW-DF2.", "rev-vdW-DF2": 823.0, "r²SCAN+rVV10": 823.0, "optB88-vdW": 798.0}, {"member": "Co(Me-amd)2", "note": "No temperature can be given in RPBE. With shared crowding, 473 K. The precursor's carbon has no sink in the model's main runs, so any that stays shuts the face, and limits the growth by assumption. A lack of deposition by the precursor alone, or a window's upper end, is therefore no sign that it's stable. In the other limit, if its carbon can also become graphite with no barrier, which may be too easy, the precursor alone first goes on depositing at 150 °C in rev-vdW-DF2. Each functional takes free Co(Me-amd)2 at its own lowest spin, with 1 unpaired electron in rev-vdW-DF2, but 3 in r²SCAN+rVV10. On the face they all began from rev-vdW-DF2's spin, so one that favours another may bind it too weakly, by up to several tenths of an eV.", "rev-vdW-DF2": 423.0, "r²SCAN+rVV10": 498.0, "optB88-vdW": 423.0}, {"member": "Co(acac)2", "note": "No temperature can be given in r²SCAN+rVV10 and RPBE. The precursor's carbon has no sink in the model's main runs, so any that stays shuts the face, and limits the growth by assumption. A lack of deposition by the precursor alone, or a window's upper end, is therefore no sign that it's stable. In the other limit, if its carbon can also become graphite with no barrier, which may be too easy, the precursor alone first goes on depositing at 600 °C in rev-vdW-DF2. Each functional takes free Co(acac)2 at its own lowest spin, with 1 unpaired electron in rev-vdW-DF2, but 3 in r²SCAN+rVV10. On the face they all began from rev-vdW-DF2's spin, so one that favours another may bind it too weakly, by up to several tenths of an eV.", "rev-vdW-DF2": 873.0, "optB88-vdW": 923.0}, {"member": "Co(acac)3", "note": "No temperature can be given in RPBE. With shared crowding, 848 K. The precursor's carbon has no sink in the model's main runs, so any that stays shuts the face, and limits the growth by assumption. A lack of deposition by the precursor alone, or a window's upper end, is therefore no sign that it's stable. In the other limit, if its carbon can also become graphite with no barrier, which may be too easy, the precursor alone first goes on depositing at 550 °C in rev-vdW-DF2.", "rev-vdW-DF2": 823.0, "r²SCAN+rVV10": 898.0, "optB88-vdW": 873.0}, {"member": "Co(iPr-amd)2", "note": "No temperature can be given in r²SCAN+rVV10 and RPBE. As the precursor lands, a ligand already lets go of much of its hold on the metal, so its binding includes that, and its first barriers aren't those of the whole molecule. Whether a search finds such a form is partly chance, and can make similar precursors' binding differ by over 2 eV. The precursor's carbon has no sink in the model's main runs, so any that stays shuts the face, and limits the growth by assumption. A lack of deposition by the precursor alone, or a window's upper end, is therefore no sign that it's stable. In the other limit, if its carbon can also become graphite with no barrier, which may be too easy, the precursor alone first goes on depositing at 475 °C in rev-vdW-DF2. Each functional takes free Co(iPr-amd)2 at its own lowest spin, with 1 unpaired electron in rev-vdW-DF2, but 3 in r²SCAN+rVV10 and 3 in RPBE. On the face they all began from rev-vdW-DF2's spin, so one that favours another may bind it too weakly, by up to several tenths of an eV.", "rev-vdW-DF2": 748.0, "optB88-vdW": 723.0}, {"member": "Co(iPr-dad)2", "note": "No temperature can be given in RPBE. The precursor's carbon has no sink in the model's main runs, so any that stays shuts the face, and limits the growth by assumption. A lack of deposition by the precursor alone, or a window's upper end, is therefore no sign that it's stable. In the other limit, if its carbon can also become graphite with no barrier, which may be too easy, the precursor alone first goes on depositing at 475 °C in rev-vdW-DF2.", "rev-vdW-DF2": 748.0, "r²SCAN+rVV10": 923.0, "optB88-vdW": 698.0}, {"member": "Co(tmeda)Cl2", "note": "No temperature can be given in RPBE. With shared crowding, 873 K. The precursor's carbon has no sink in the model's main runs, so any that stays shuts the face, and limits the growth by assumption. A lack of deposition by the precursor alone, or a window's upper end, is therefore no sign that it's stable. In the other limit, if its carbon can also become graphite with no barrier, which may be too easy, the precursor alone first goes on depositing at 500 °C in rev-vdW-DF2.", "rev-vdW-DF2": 773.0, "r²SCAN+rVV10": 898.0, "optB88-vdW": 798.0}, {"member": "Co2(CO)8", "note": "Perhaps lower in optB88-vdW and RPBE. Any metal from the precursor by itself grows at this compound face's rates, though it would soon cover the face, so such growth may be false. The precursor's carbon has no sink in the model's main runs, so any that stays shuts the face, and limits the growth by assumption. A lack of deposition by the precursor alone, or a window's upper end, is therefore no sign that it's stable. In the other limit, if its carbon can also become graphite with no barrier, which may be too easy, the precursor alone first goes on depositing at 75 °C in rev-vdW-DF2.", "rev-vdW-DF2": 348.0, "r²SCAN+rVV10": 373.0, "optB88-vdW": 323.0, "RPBE": 323.0}, {"member": "CoCp(CO)2", "note": "With shared crowding, 673 K. The precursor's carbon has no sink in the model's main runs, so any that stays shuts the face, and limits the growth by assumption. A lack of deposition by the precursor alone, or a window's upper end, is therefore no sign that it's stable. In the other limit, if its carbon can also become graphite with no barrier, which may be too easy, the precursor alone first goes on depositing at 350 °C in rev-vdW-DF2.", "rev-vdW-DF2": 623.0, "r²SCAN+rVV10": 598.0, "optB88-vdW": 673.0, "RPBE": 648.0}, {"member": "CoCp2", "note": "No temperature can be given in RPBE. With shared crowding, 648 K. The precursor's carbon has no sink in the model's main runs, so any that stays shuts the face, and limits the growth by assumption. A lack of deposition by the precursor alone, or a window's upper end, is therefore no sign that it's stable. In the other limit, if its carbon can also become graphite with no barrier, which may be too easy, the precursor alone first goes on depositing at 325 °C in rev-vdW-DF2.", "rev-vdW-DF2": 598.0, "r²SCAN+rVV10": 573.0, "optB88-vdW": 623.0}], "agreement": {"margin": 25.0, "all methods but RPBE": {"on_each_member's_sign": {"agree": 11, "disagree": 0}, "on_each_pair's_order": {"agree": 44, "disagree": 2, "too_close_to_tell": 9}}, "all methods": {"on_each_member's_sign": {"agree": 11, "disagree": 0}, "on_each_pair's_order": {"agree": 44, "disagree": 2, "too_close_to_tell": 9}}, "optB88-vdW against rev-vdW-DF2": {"on_each_member's_sign": {"agree": 11, "disagree": 0}, "on_each_pair's_order": {"agree": 47, "disagree": 0, "too_close_to_tell": 8}, "mean_difference": 4.55, "mean_absolute_difference_as_percent_of_the_mean_size": 4.9, "mean_absolute_difference_in_changes_between_members_as_percent_of_their_mean_size": 19.9}, "r²SCAN+rVV10 against rev-vdW-DF2": {"on_each_member's_sign": {"agree": 9, "disagree": 0}, "on_each_pair's_order": {"agree": 28, "disagree": 2, "too_close_to_tell": 6}, "mean_difference": 52.8, "mean_absolute_difference_as_percent_of_the_mean_size": 10.3, "mean_absolute_difference_in_changes_between_members_as_percent_of_their_mean_size": 36.7}, "RPBE against rev-vdW-DF2": {"on_each_member's_sign": {"agree": 2, "disagree": 0}, "on_each_pair's_order": {"agree": 1, "disagree": 0}, "mean_difference": 0.0, "mean_absolute_difference_as_percent_of_the_mean_size": 5.1, "mean_absolute_difference_in_changes_between_members_as_percent_of_their_mean_size": 18.2}}}, {"quantity": "the width of the film's window of self-limited growth up to 400 °C, in K (25 for each temperature in it)", "methods_and_checks": ["Our own mean-field simulations of thermal ALD on one face of the film, every 25 °C from 50 to 650 °C, with rate constants from plane-wave DFT: rev-vdW-DF2's structures and vibrations, and each functional's single points. The model has only the film's own surface and buries free carbon only where a quantity says so, so it can miss the decomposition that ends a real window. It assumes that by-products never return, so that an uphill cycle can run, that a dose of Si or B limits itself, and that just one layer of a compound film can react in a cycle, and mixes freely. It also assumes that H and a co-reactant's own species don't crowd the precursor's, though in DFT's layers they do. Many windows rest on that, so a note gives rev-vdW-DF2's value with shared crowding where it differs. Each cycle has its own list of steps, whose choice can change a carbon-bearing precursor's growth hundreds of times, and decide whether there is any. A full layer can jam, since a step's products need their whole size in it, which can give a false lack of growth. Growth can be very sensitive to those sizes: making one residue 7% smaller cut one cycle's a hundredfold, and giving fragments that differ only in H their own sizes, in place of one, moved some onsets by over 200 K, in several functionals alike. Growth counts as the film's where it's near its composition, the precursor doesn't go on depositing with its residues, and no one foreign solid stays favoured, with over one atom a nm² of its foreign elements on the face, through all the doses (in unlimited growth, the precursor's) of the last cycle, or of most of the last ones where they swing. One usually is after some dose, so a real film may be impure. Growth doesn't count as self-limited where a longer dose of the precursor, or of a co-reactant with Al or Zn, was found to raise the deposit steeply, to several layers. All four functionals put every checked deposition from a halide, a carbonyl or RuO4 too far uphill, by about half of its enthalpy's mean size, so a lack of growth, or etching, may be false even where they agree. This model missed our pass mark against published processes (70% of each outcome right, and temperatures within 50 K, better than guessing their median and 75% in order). So did an earlier version, whose cases guided its changes. It ran at its own doses, on flat faces, and is fitted to no case, but wasn't built blind to any. Growth counted, self-limited or not, at any temperature that the paper tried, unless one foreign solid stayed favoured. The figures are rev-vdW-DF2's. Its new cases are too few for a pass. Of 6 processes that grew the metal, it grew it in 3, but all of those are just old cases with one more dose. In 6 that grew an oxide or a nitride, it grew no metal, but nothing else either. For 7 precursors, its temperatures of decomposition were a mean 219 K from the published ones (42% of the absolute temperature; +162 K with its sign), or 120 K (23%; +40 K) if their carbon can become graphite, against 85 K for guessing their median. Many of the published ones are only upper bounds, and one is disputed. On the old cases, which are no test of the changes, it grew the metal in 19 of the 24 that did (RPBE in 4, and rev-vdW-DF2 in 2 if every adsorbate crowds every other), and wrongly in 3 of the 11 that didn't. It was off by 78 K (16%; +58 K) in 18 lowest reported temperatures of growth, against 47 K for guessing, and by 267 K (50%; +255 K) in 8 of decomposition, or 126 K (24%; +37 K) with graphite, against 86 K. Temperatures outside 50 to 650 °C count as those ends, and without graphite 9 of the 15 precursors didn't decompose below 650 °C. Most of the processes that grew the metal burn the ligands of Ru, Rh or Ir, and none confirms the model's growth from a chloride, or of a silicide or an aluminide. The model also missed our pass mark on published processes for Co, Cu, Ni, Pt, W and four nitrides, with no silicide or aluminide among them. They were listed beforehand, but the model was then changed after runs on closely related cycles, and a few weren't calculated. In rev-vdW-DF2 it grew the metal in 13 of 15 that did (7 if every adsorbate crowds every other, and 4 in RPBE), though two of those were only a Cu precursor's own decomposition. The count stayed at 13 until more of nitrogen's steps were added, which made it 14, but that came after these results had been seen, so the gain is no test. It grew the metal in just 2 of 12 more that had been set aside as poorer tests. It grew a conducting nitride in 2 of 10 that did, and only from 450 °C. Of 28 that gave an oxide, another nitride or nothing, it wrongly grew the conductor in 11 (4 with that crowding), and nothing in 14. With O₂ or O₃ as the only co-reactant, all 12 processes of Co, Cu, Ni and W really gave oxides, but it gave the metal in 7. It was off by a mean 122 K (23% of the absolute temperature; +89 K with its sign) in 11 lowest reported temperatures of growth, most of all on the nitrides, against 79 K for guessing their median. In 11 temperatures of decomposition, many only bounds and none on Cu or Ni, it was off by 264 K (51%; +264 K), or 135 K (26%; +84 K) with graphite, against 66 K. Those figures count as 650 °C the 2 that didn't grow below that, and the 7 that didn't decompose (1 with graphite)."], "members": [{"member": "Co(CH2CHCH2)(CO)3", "note": "Any metal from the precursor by itself grows at this compound face's rates, though it would soon cover the face, so such growth may be false. The precursor's carbon has no sink in the model's main runs, so any that stays shuts the face, and limits the growth by assumption. A lack of deposition by the precursor alone, or a window's upper end, is therefore no sign that it's stable. In the other limit, if its carbon can also become graphite with no barrier, which may be too easy, the precursor alone first goes on depositing at 150 °C in rev-vdW-DF2. At 125 °C in rev-vdW-DF2 the cycles don't settle, but swing, and their mean is given. Such swings need the model's uniform layer, and may not be real.", "rev-vdW-DF2": 0.0, "optB88-vdW": 0.0, "RPBE": 0.0}, {"member": "Co(CO)3(NO)", "note": "Any metal from the precursor by itself grows at this compound face's rates, though it would soon cover the face, so such growth may be false. The precursor's carbon has no sink in the model's main runs, so any that stays shuts the face, and limits the growth by assumption. A lack of deposition by the precursor alone, or a window's upper end, is therefore no sign that it's stable. In the other limit, if its carbon can also become graphite with no barrier, which may be too easy, the precursor alone still stops up to 650 °C in rev-vdW-DF2. Other residues, or fragments that don't reach bare C, can still shut the face, so that is no sign of stability either. At 275 °C in optB88-vdW the cycles don't settle, but swing, and their mean is given. Such swings need the model's uniform layer, and may not be real. Near or below the simulated amounts of N*, DFT's layers rebuild the face or react, so their saturation is unsure, and a real face may go on reacting.", "rev-vdW-DF2": 0.0, "r²SCAN+rVV10": 0.0, "optB88-vdW": 0.0}, {"member": "Co(EtCp)2", "note": "The precursor's carbon has no sink in the model's main runs, so any that stays shuts the face, and limits the growth by assumption. A lack of deposition by the precursor alone, or a window's upper end, is therefore no sign that it's stable. In the other limit, if its carbon can also become graphite with no barrier, which may be too easy, the precursor alone first goes on depositing at 550 °C in rev-vdW-DF2.", "rev-vdW-DF2": 0.0, "r²SCAN+rVV10": 0.0, "optB88-vdW": 0.0, "RPBE": 0.0}, {"member": "Co(Me-amd)2", "note": "With shared crowding, 225 K. The precursor's own deposition leaves 0 K of rev-vdW-DF2's window if its carbon can also become graphite with no barrier. At 375 °C rev-vdW-DF2 favours solid C after Co(Me-amd)2, by 1.06 eV an atom; and C after Al(CH3)2Cl, by 1.17 eV an atom. The model keeps such atoms on top, for another dose to remove, so a real film may be less pure, or that solid. The precursor's carbon has no sink in the model's main runs, so any that stays shuts the face, and limits the growth by assumption. A lack of deposition by the precursor alone, or a window's upper end, is therefore no sign that it's stable. In the other limit, if its carbon can also become graphite with no barrier, which may be too easy, the precursor alone first goes on depositing at 150 °C in rev-vdW-DF2. Each functional takes free Co(Me-amd)2 at its own lowest spin, with 1 unpaired electron in rev-vdW-DF2, but 3 in r²SCAN+rVV10. On the face they all began from rev-vdW-DF2's spin, so one that favours another may bind it too weakly, by up to several tenths of an eV. At 75 to 125 °C in optB88-vdW the cycles don't settle, but swing, and their mean is given. Such swings need the model's uniform layer, and may not be real.", "r²SCAN+rVV10": 125.0, "optB88-vdW": 125.0, "RPBE": 0.0}, {"member": "Co(acac)2", "note": "With shared crowding, 75 K. At 400 °C rev-vdW-DF2 favours solid Al2O3 after Co(acac)2, by 1.12 eV an atom; and C after Al(CH3)2Cl, by 1.86 eV an atom. The model keeps such atoms on top, for another dose to remove, so a real film may be less pure, or that solid. The precursor's carbon has no sink in the model's main runs, so any that stays shuts the face, and limits the growth by assumption. A lack of deposition by the precursor alone, or a window's upper end, is therefore no sign that it's stable. In the other limit, if its carbon can also become graphite with no barrier, which may be too easy, the precursor alone first goes on depositing at 600 °C in rev-vdW-DF2. Each functional takes free Co(acac)2 at its own lowest spin, with 1 unpaired electron in rev-vdW-DF2, but 3 in r²SCAN+rVV10. On the face they all began from rev-vdW-DF2's spin, so one that favours another may bind it too weakly, by up to several tenths of an eV. At 325 °C in optB88-vdW the cycles don't settle, but swing, and their mean is given. Such swings need the model's uniform layer, and may not be real.", "rev-vdW-DF2": 50.0, "r²SCAN+rVV10": 0.0, "optB88-vdW": 50.0, "RPBE": 0.0}, {"member": "Co(acac)3", "note": "With shared crowding, 50 K. At 400 °C rev-vdW-DF2 favours solid Al2O3 after Co(acac)3, by 1.10 eV an atom; and C after Al(CH3)2Cl, by 1.82 eV an atom. The model keeps such atoms on top, for another dose to remove, so a real film may be less pure, or that solid. The precursor's carbon has no sink in the model's main runs, so any that stays shuts the face, and limits the growth by assumption. A lack of deposition by the precursor alone, or a window's upper end, is therefore no sign that it's stable. In the other limit, if its carbon can also become graphite with no barrier, which may be too easy, the precursor alone first goes on depositing at 550 °C in rev-vdW-DF2.", "rev-vdW-DF2": 25.0, "r²SCAN+rVV10": 0.0, "optB88-vdW": 25.0, "RPBE": 0.0}, {"member": "Co(iPr-amd)2", "note": "With shared crowding, 50 K. At 375 °C rev-vdW-DF2 favours solid AlN after Co(iPr-amd)2, by 1.12 eV an atom; and C after Al(CH3)2Cl, by 1.17 eV an atom. The model keeps such atoms on top, for another dose to remove, so a real film may be less pure, or that solid. As the precursor lands, a ligand already lets go of much of its hold on the metal, so its binding includes that, and its first barriers aren't those of the whole molecule. Whether a search finds such a form is partly chance, and can make similar precursors' binding differ by over 2 eV. The precursor's carbon has no sink in the model's main runs, so any that stays shuts the face, and limits the growth by assumption. A lack of deposition by the precursor alone, or a window's upper end, is therefore no sign that it's stable. In the other limit, if its carbon can also become graphite with no barrier, which may be too easy, the precursor alone first goes on depositing at 475 °C in rev-vdW-DF2. Each functional takes free Co(iPr-amd)2 at its own lowest spin, with 1 unpaired electron in rev-vdW-DF2, but 3 in r²SCAN+rVV10 and 3 in RPBE. On the face they all began from rev-vdW-DF2's spin, so one that favours another may bind it too weakly, by up to several tenths of an eV.", "r²SCAN+rVV10": 0.0, "RPBE": 0.0}, {"member": "Co(iPr-dad)2", "note": "At 375 °C rev-vdW-DF2 favours solid AlN after Co(iPr-dad)2, by 0.81 eV an atom; and C after Al(CH3)2Cl, by 1.92 eV an atom. The model keeps such atoms on top, for another dose to remove, so a real film may be less pure, or that solid. The precursor's carbon has no sink in the model's main runs, so any that stays shuts the face, and limits the growth by assumption. A lack of deposition by the precursor alone, or a window's upper end, is therefore no sign that it's stable. In the other limit, if its carbon can also become graphite with no barrier, which may be too easy, the precursor alone first goes on depositing at 475 °C in rev-vdW-DF2.", "r²SCAN+rVV10": 0.0, "RPBE": 0.0}, {"member": "Co(tmeda)Cl2", "note": "With shared crowding, 75 K. At 375 °C rev-vdW-DF2 favours solid C after Co(tmeda)Cl2, by 1.11 eV an atom; and C after Al(CH3)2Cl, by 1.17 eV an atom. The model keeps such atoms on top, for another dose to remove, so a real film may be less pure, or that solid. The precursor's carbon has no sink in the model's main runs, so any that stays shuts the face, and limits the growth by assumption. A lack of deposition by the precursor alone, or a window's upper end, is therefore no sign that it's stable. In the other limit, if its carbon can also become graphite with no barrier, which may be too easy, the precursor alone first goes on depositing at 500 °C in rev-vdW-DF2.", "RPBE": 0.0}, {"member": "Co2(CO)8", "note": "Any metal from the precursor by itself grows at this compound face's rates, though it would soon cover the face, so such growth may be false. The precursor's carbon has no sink in the model's main runs, so any that stays shuts the face, and limits the growth by assumption. A lack of deposition by the precursor alone, or a window's upper end, is therefore no sign that it's stable. In the other limit, if its carbon can also become graphite with no barrier, which may be too easy, the precursor alone first goes on depositing at 75 °C in rev-vdW-DF2.", "rev-vdW-DF2": 0.0, "r²SCAN+rVV10": 0.0, "optB88-vdW": 0.0, "RPBE": 0.0}, {"member": "CoCl2", "note": "With shared crowding, 0 K. At 225 °C rev-vdW-DF2 favours solid CoCl2 after CoCl2, by 0.06 eV an atom; and C after Al(CH3)2Cl, by 1.42 eV an atom; and C after H2, by 0.05 eV an atom. The model keeps such atoms on top, for another dose to remove, so a real film may be less pure, or that solid. For this halide the functionals may err downhill. rev-vdW-DF2's enthalpy of 1/2 [CoCl2]2(g) → Co(s) + Cl2(g) at 25 °C is 0.99 eV, 40% under ωB97M-V's 1.66 (which uses the metal's measured sublimation), and optB88-vdW's is near it. So their growth, above all by the precursor alone, may be false or begin too cold. Any metal from the precursor by itself grows at this compound face's rates, though it would soon cover the face, so such growth may be false. In rev-vdW-DF2 CoCl2's dose is over 10,000 times its vapour pressure at 50 to 225 °C, so it would probably just condense there. The model doesn't let it, so any growth there may be false. Growth counts as self-limited at 650 °C in RPBE, though it's unlimited at a lower temperature. Only thresholds tell the two apart, so it may still rise in step with the dose. At 125 to 150 °C in r²SCAN+rVV10 the cycles don't settle, but swing, and their mean is given. Such swings need the model's uniform layer, and may not be real. In rev-vdW-DF2 at 175 to 400 °C a dose converts or removes nearly all of the main solid in the one layer within reach, so with a deeper reach it might go on.", "rev-vdW-DF2": 50.0, "r²SCAN+rVV10": 50.0, "optB88-vdW": 25.0, "RPBE": 125.0}, {"member": "CoCp(CO)2", "note": "The precursor's carbon has no sink in the model's main runs, so any that stays shuts the face, and limits the growth by assumption. A lack of deposition by the precursor alone, or a window's upper end, is therefore no sign that it's stable. In the other limit, if its carbon can also become graphite with no barrier, which may be too easy, the precursor alone first goes on depositing at 350 °C in rev-vdW-DF2. At 325 °C in r²SCAN+rVV10, where no growth is given, Co starts to deposit within 200 more cycles, though perhaps not as the pure film. A functional was run so long at one temperature at most, so growth may start late at others too. At 375 °C in rev-vdW-DF2; 350 °C in r²SCAN+rVV10; 400 °C in optB88-vdW the cycles don't settle, but swing, and their mean is given. Such swings need the model's uniform layer, and may not be real.", "rev-vdW-DF2": 0.0, "r²SCAN+rVV10": 50.0, "optB88-vdW": 0.0, "RPBE": 0.0}, {"member": "CoCp2", "note": "The precursor's carbon has no sink in the model's main runs, so any that stays shuts the face, and limits the growth by assumption. A lack of deposition by the precursor alone, or a window's upper end, is therefore no sign that it's stable. In the other limit, if its carbon can also become graphite with no barrier, which may be too easy, the precursor alone first goes on depositing at 325 °C in rev-vdW-DF2. At 300 °C in r²SCAN+rVV10, where no growth is given, Co starts to deposit within 200 more cycles, though perhaps not as the pure film. A functional was run so long at one temperature at most, so growth may start late at others too. At 375 °C in rev-vdW-DF2; 325 to 350 °C in r²SCAN+rVV10; 400 °C in optB88-vdW the cycles don't settle, but swing, and their mean is given. Such swings need the model's uniform layer, and may not be real.", "rev-vdW-DF2": 0.0, "r²SCAN+rVV10": 50.0, "optB88-vdW": 0.0, "RPBE": 0.0}, {"member": "CoH(PF3)4", "note": "Any metal from the precursor by itself grows at this compound face's rates, though it would soon cover the face, so such growth may be false. AlF leaves as fast as its vapour pressure in the model allows at 275 °C in rev-vdW-DF2; 425 °C in r²SCAN+rVV10. That rate is an upper bound, and the pressure can be several powers of ten off, so any etching, onset or end of growth there is unsure.", "rev-vdW-DF2": 0.0, "r²SCAN+rVV10": 0.0, "optB88-vdW": 0.0, "RPBE": 0.0}]}]}